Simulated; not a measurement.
{"property": "nucleation of a metal on a surface: a small cluster, flat against heaped", "metal": "Rh", "atoms": 4, "substrate": "α-cristobalite SiO₂(101) with 4.9 NH₂ per nm²", "series": ["Rh clusters on α-cristobalite SiO₂(101) with 4.9 NH₂ per nm², by the number of atoms", "Clusters of 4 atoms on α-cristobalite SiO₂(101) with 4.9 NH₂ per nm², by the metal", "Clusters of 4 Rh atoms, by the substrate"], "slab": "The slab was cut from the bulk crystal, with two sheets of tetrahedra. Its lowest layers are held at the bulk's places, and their cut bonds are capped with H. Its top was annealed with the learned potential PET-MAD-S 1.6, and r²SCAN+rVV10 then chose among several forms. Its cell has 120 atoms. Its top sheet keeps the crystal's tilts. So a structure in which the slab's atoms have moved far can count some of that gain as binding.", "method": "Plane-wave PAW DFT, with a dipole correction, a 2×2 k-mesh and 0.03 eV of Gaussian smearing, from which the energies are extrapolated to none. r²SCAN+rVV10 (cutoff 570 eV) chose the structures. PBEsol (510 eV) and rev-vdW-DF2 (510 eV) relaxed those again wherever they give a value, with no wider search. All are on r²SCAN+rVV10's lattice. HSE06+D3(BJ) (510 eV) gives single points on r²SCAN+rVV10's structures. In the DFT code each final energy had a search for lower electronic states with collinear spins, which doesn't try every magnetic order. There is no spin–orbit, zero-point or thermal term, and no vibrations were calculated. The free atom is in each method's lowest state, which needn't be the real atom's.", "search": "The learned potentials PET-MAD-S v1.6.0 and PET-OMat-S v1.0.0 (with D3) and a third one relaxed 450 random, grown and altered starts, and any that split or came within 4.3 Å of its periodic image was dropped. r²SCAN+rVV10 at 450 eV on a 1×1 k-mesh shifted off Γ began to relax 20 of their low structures, and went on with 9, of which 4 had the full settings. A potential also chose some of the relaxations' steps, but every structure here ends on DFT's own forces (at most 0.06 eV/Å, or 0.08 in the other relaxed methods).", "definitions": "A cluster is heaped if an atom sits on top of others, or stands over 1.2 Å above one and clearly further from the slab, so an upright one counts. Any other is called flat, and can be tilted, puckered or even three-dimensional. Either may be a saddle. One under which a bond of the slab has parted counts apart, as reacted. Reactions, alloying and defects weren't searched for. But for their difference, the energies are of the lower of flat and heaped, and a positive binding is a gain.", "known_errors": "This method missed our own marks against measurements. In r²SCAN+rVV10, dimers' binding on metals had a median error of 47% (0.09 eV; always guessing the measured median gives 34%), too strong in 6 of 14, with the right sign in 10 of 11 changes over 0.1 eV. Lone atoms' binding, nearly all on metals, had a median error of 26% (0.53 eV; always guessing the measured median gives 15%), too strong in 21 of 26, with the right sign in 48 of 62 changes over 0.1 eV. Whether the flat cluster of six is the lower gave the observed wetting in 50 of 59 pairs, and wrongly said 'wets' in 9 and 'does not wet' in 0, while guessing that metals alone are wetted gets 50. No nitride, silica or passivated face was among these. A search of twice the effort from another seed, on 25 random pairs of this sort, ended over 0.1 eV lower for 8 of 129 structures and as much higher for 1 (by at most 1.2 eV, or 11% of that one's binding against free atoms). It found 6 forms that the first hadn't, and missed 3. With a denser mesh (and a metal one layer thicker) or a wider sheet, the binding per atom of 12 clusters of four against free atoms moved by at most 0.09 eV (2%). Heaped less flat moved by at most 0.11 eV (10% of its mean size), but for one case whose new search missed the lowest heap, by 2.0 eV.", "doubts": ["Some of these results are doubtful; see the notes after them."], "note": "Its flat form's atoms differ in height by 1.7 Å, so that form isn't a level layer.", "energies_eV": {"heaped less flat, for the whole cluster (positive if flat is lower)": {"r²SCAN+rVV10": -0.57, "PBEsol": 0.09, "rev-vdW-DF2": -0.59, "HSE06+D3(BJ)": -0.57}, "binding per atom, against lone adatoms": {"r²SCAN+rVV10": 0.76, "PBEsol": 0.83, "rev-vdW-DF2": 0.9, "HSE06+D3(BJ)": 0.45}, "binding of the last atom, against a lone adatom": {"r²SCAN+rVV10": 1.51, "PBEsol": 1.69, "rev-vdW-DF2": 1.74}, "energy per atom over the bulk metal": {"r²SCAN+rVV10": 2.8, "PBEsol": 2.86, "rev-vdW-DF2": 2.74}, "binding per atom, against free atoms": {"r²SCAN+rVV10": 2.99, "PBEsol": 3.82, "rev-vdW-DF2": 3.38, "HSE06+D3(BJ)": 2.45}, "binding against two clusters, of 2 and 2 atoms": {"r²SCAN+rVV10": 0.78, "PBEsol": -0.12, "rev-vdW-DF2": 0.75, "HSE06+D3(BJ)": 0.18}}, "agreement_on_the_sign": {"heaped less flat, for the whole cluster (positive if flat is lower)": "the methods disagree", "binding per atom, against lone adatoms": "all 4 methods agree"}, "reacted_over_the_lowest_intact_in_r²SCAN+rVV10_eV": -0.64, "structures_in_r²SCAN+rVV10": {"surface_cell_ang": [[12.86, 0.0], [-2.05, 12.69]], "flat": {"shape": "three-dimensional", "raised_atoms": 0, "distances_between_neighbours_ang": [2.35, 2.38, 2.41, 2.57, 2.74], "each_atom's_nearest_in_the_slab_ang": ["N 2.17", "N 2.06, Si 2.29", "O 2.24, N 2.29, Si 2.55", "N 2.03"], "heights_over_the_clean_slab's_highest_atom_but_H_ang": [0.66, 0.45, -0.35, 1.31], "largest_move_of_a_slab_atom_but_H_ang": 2.14, "bader_charge_e": -0.22, "atoms'_Hirshfeld_moments_muB": [-1.0, -0.3, -0.4, -0.3], "moment_of_the_cell_muB": -2.0, "highest_filled_and_lowest_empty_level_on_the_mesh_from_the_vacuum_eV": [-3.12, -2.54], "binding_within_the_cluster_lifted_off_and_frozen_eV": 8.78, "binding_of_that_frozen_cluster_to_the_slab_eV": 2.62, "distance_to_its_periodic_image_ang": 9.4, "atoms_from_its_middle_ang": ["Rh -0.26 1.83 0.14", "Rh -1.45 -0.23 -0.07", "Rh 0.58 -1.58 -0.87", "Rh 1.14 -0.01 0.79"], "nearest_slab_atoms_ang": ["N 2.84 0.39 -0.25", "N -2.40 -1.93 -0.75", "N -1.57 3.47 -0.40", "O -0.54 -2.32 -2.66", "Si -1.51 -1.00 -2.22", "N 2.13 -3.27 -0.94", "H 3.39 -0.47 -0.27", "H 1.68 -3.84 -0.23", "H 3.42 1.09 0.20", "H -1.97 -2.76 -0.38", "H -2.52 3.09 -0.34", "H -1.50 4.21 0.30", "H -3.41 -1.99 -0.71", "H 3.03 -2.98 -0.56", "O 1.26 1.72 -2.43", "Si 2.55 0.90 -1.95", "O -0.77 0.14 -3.25", "Si -1.26 4.02 -2.03", "O 2.73 -0.34 -2.98"]}, "heaped": {"shape": "three-dimensional", "raised_atoms": 1, "distances_between_neighbours_ang": [2.39, 2.42, 2.42, 2.44, 2.45, 2.54], "each_atom's_nearest_in_the_slab_ang": ["N 2.19", "H 2.12, O 2.37, N 2.50, Si 2.63", "H 3.13", "N 2.34, O 2.42"], "heights_over_the_clean_slab's_highest_atom_but_H_ang": [1.07, 0.59, 2.59, 0.51], "largest_move_of_a_slab_atom_but_H_ang": 0.34, "bader_charge_e": -0.13, "atoms'_Hirshfeld_moments_muB": [-0.1, -0.2, 0.2, 0.1], "moment_of_the_cell_muB": 0.0, "highest_filled_and_lowest_empty_level_on_the_mesh_from_the_vacuum_eV": [-3.16, -2.58], "binding_within_the_cluster_lifted_off_and_frozen_eV": 9.22, "binding_of_that_frozen_cluster_to_the_slab_eV": 2.75, "distance_to_its_periodic_image_ang": 10.6, "atoms_from_its_middle_ang": ["Rh 0.91 1.18 -0.12", "Rh 0.72 -1.19 -0.60", "Rh -0.32 -0.31 1.40", "Rh -1.31 0.32 -0.68"], "nearest_slab_atoms_ang": ["H -0.42 -2.94 -0.28", "N 1.96 2.47 -1.54", "N -3.50 -0.39 -1.13", "O 1.56 -1.92 -2.69", "O -2.23 1.29 -2.70", "N -0.06 -3.52 -1.06", "Si 0.17 -2.80 -2.61", "H 2.95 2.49 -1.28", "H 1.62 3.43 -1.45", "H -4.08 0.01 -0.41", "H -3.58 -1.40 -1.10", "H 0.64 -4.17 -0.72", "Si -3.51 0.29 -2.71", "Si 1.78 1.81 -3.14", "O -1.14 -2.02 -3.12"]}, "reacted": {"shape": "three-dimensional", "distances_between_neighbours_ang": [2.37, 2.41, 2.45, 2.55, 2.55, 2.64], "each_atom's_nearest_in_the_slab_ang": ["N 2.27, O 2.42", "H 2.80", "H 1.71, N 2.24, O 2.30", "H 1.66, N 2.04"], "heights_over_the_clean_slab's_highest_atom_but_H_ang": [0.58, 2.56, 0.56, 1.05], "slab_bonds_parted": {"H–N": 1}, "largest_move_of_a_slab_atom_but_H_ang": 0.48, "bader_charge_e": 0.47, "atoms'_Hirshfeld_moments_muB": [0.7, 0.9, 0.5, -0.1], "moment_of_the_cell_muB": 2.0, "highest_filled_and_lowest_empty_level_on_the_mesh_from_the_vacuum_eV": [-3.61, -2.91], "distance_to_its_periodic_image_ang": 10.5, "atoms_from_its_middle_ang": ["Rh 0.67 -1.22 -0.61", "Rh -0.33 -0.39 1.37", "Rh -1.37 0.46 -0.63", "Rh 1.04 1.15 -0.13"], "nearest_slab_atoms_ang": ["H -0.46 1.86 -0.29", "N 2.14 2.18 -1.51", "N -3.34 -0.50 -1.08", "N 0.21 -3.41 -1.00", "O -2.08 1.04 -2.74", "O 1.64 -2.05 -2.66", "H 1.95 3.18 -1.43", "H -3.17 -1.49 -0.96", "H -0.72 -3.61 -0.64", "Si 0.34 -3.03 -2.68", "H 0.90 -4.01 -0.56", "H -4.11 -0.23 -0.48", "Si -3.38 0.07 -2.73", "Si 1.95 1.59 -3.07", "O -1.01 -2.29 -3.12", "Si -1.01 1.82 -3.71"]}}, "states_in_HSE06+D3(BJ)": {"flat": {"moment_of_the_cell_muB": -2.0, "highest_filled_and_lowest_empty_level_on_the_mesh_from_the_vacuum_eV": [-3.54, -2.0]}, "heaped": {"moment_of_the_cell_muB": 2.0, "highest_filled_and_lowest_empty_level_on_the_mesh_from_the_vacuum_eV": [-3.55, -1.66]}, "clean slab": {"band_edges_from_the_vacuum_on_a_2x2_mesh_through_Gamma_eV": [-6.7, -0.61]}, "D3's_part_of_heaped_less_flat_which_can_jump_with_coordination_eV": 0.21}, "lone_adatom": {"binding_against_the_free_atom_eV": {"r²SCAN+rVV10": 2.23, "PBEsol": 2.98, "rev-vdW-DF2": 2.47, "HSE06+D3(BJ)": 2.0}, "in_r²SCAN+rVV10": {"each_atom's_nearest_in_the_slab_ang": ["N 2.08, N 2.11"], "heights_over_the_clean_slab's_highest_atom_but_H_ang": [0.01], "largest_move_of_a_slab_atom_but_H_ang": 0.56, "bader_charge_e": -0.05, "atoms'_Hirshfeld_moments_muB": [0.9], "moment_of_the_cell_muB": 1.0, "highest_filled_and_lowest_empty_level_on_the_mesh_from_the_vacuum_eV": [-3.23, -2.06]}}, "free_atom's_unpaired_electrons": {"r²SCAN+rVV10": 3.0, "PBEsol": 3.0, "rev-vdW-DF2": 3.0, "HSE06+D3(BJ)": 3.0}, "bulk_metal_cohesive_energy_eV": {"r²SCAN+rVV10": 5.79, "PBEsol": 6.67, "rev-vdW-DF2": 6.11}, "clean_slab_in_r²SCAN+rVV10": {"band_edges_from_the_vacuum_on_a_2x2_mesh_through_Gamma_eV": [-5.94, -0.5]}, "other_runs": "Those of the lone adatom, the clean slab and the other references are in this pair's record of two atoms, and each smaller cluster's in its own.", "notes_on_the_results": {"doubts": ["Under the flat cluster of 3, a slab atom over 4.5 Å away moved by 1.0 Å, so its energy may include a change of the surface itself.", "Under the flat cluster, a slab atom over 4.5 Å away moved by 1.4 Å, so its energy may include a change of the surface itself.", "Under the heaped cluster, a slab atom over 4.5 Å away moved by 1.3 Å, so its energy may include a change of the surface itself.", "With 3 and 4 Rh a reacted structure lies lower in r²SCAN+rVV10, so the intact ones that the energies use are only metastable.", "The program questioned the state or energy of the heaped cluster in HSE06+D3(BJ) (uncompensated_moments)."]}, "run_times": ["relaxations with a learned potential, and not DFT, 4 runs (124 atoms): 1 to 30 s each on one shared H100.", "search for a cluster's structures on the learned potential PET-MAD-S v1.6.0 (124 atoms): 1,080 s on 8 vCPUs (Intel Xeon).", "search for a cluster's structures on the learned potential PET-OMat-S v1.0.0 (124 atoms): 574 s on 8 vCPUs (Intel Xeon).", "r²SCAN+rVV10 points of a first look at a cluster (first steps chosen on PET-MAD-S v1.6.0, corrected to them), in the DFT code, 5 runs (124 atoms): 359 to 495 s each on 8 vCPUs (AMD EPYC 9755, Intel Xeon).", "r²SCAN+rVV10 points of a first look at a cluster (first steps chosen on PET-OMat-S v1.0.0, corrected to them), in the DFT code, 6 runs (124 atoms): 335 to 622 s each on 8 vCPUs (AMD EPYC, AMD EPYC 9755, Intel Xeon).", "r²SCAN+rVV10 points of a first look at a cluster, in the DFT code, 9 runs (124 atoms): 210 to 833 s each on 8 vCPUs (AMD EPYC, AMD EPYC 9755, Intel Xeon).", "r²SCAN+rVV10 points that relax a cluster (first steps chosen on PET-OMat-S v1.0.0, corrected to them), in the DFT code, 3 runs (124 atoms): 408 to 1,037 s each on 8 vCPUs (AMD EPYC 9755, Intel Xeon).", "r²SCAN+rVV10 points that relax a cluster (first steps chosen on PET-MAD-S v1.6.0, corrected to them), in the DFT code, 3 runs (124 atoms): 239 to 1,024 s each on 8 vCPUs (AMD EPYC, Intel Xeon).", "r²SCAN+rVV10 points that relax a cluster, in the DFT code, 3 runs (124 atoms): 102 to 470 s each on 8 vCPUs (AMD EPYC 9755, Intel Xeon).", "r²SCAN+rVV10 points that relax a cluster, with the search for lower states (first steps chosen on PET-MAD-S v1.6.0, corrected to them), in the DFT code (124 atoms): 1,771 s on 16 vCPUs (Intel Xeon 6975P-C).", "r²SCAN+rVV10 points that relax a cluster, with the search for lower states (first steps chosen on PET-OMat-S v1.0.0, corrected to them), in the DFT code (124 atoms): 664 s on 16 vCPUs (Intel Xeon).", "r²SCAN+rVV10 points that relax a cluster, with the search for lower states, in the DFT code, 2 runs (124 atoms): 1,373 to 1,376 s each on 16 vCPUs (AMD EPYC, AMD EPYC 9755).", "PBEsol points that relax a cluster, with the search for lower states (first steps chosen on PET-MAD-S v1.6.0, corrected to them), in the DFT code (124 atoms): 601 s on 16 vCPUs (Intel Xeon 6975P-C).", "rev-vdW-DF2 points that relax a cluster, with the search for lower states (first steps chosen on PET-MAD-S v1.6.0, corrected to them), in the DFT code (124 atoms): 393 s on 16 vCPUs (Intel Xeon).", "HSE06+D3(BJ) single point of a cluster on its slab, with the search for lower states, in the DFT code, 2 runs (124 atoms): 4,470 to 10,938 s each on 32 vCPUs (AMD EPYC, Intel Xeon).", "r²SCAN+rVV10 single points of a cluster lifted off its slab, with the search for lower states, in the DFT code, 2 runs (4 atoms): 442 to 960 s each on 8 vCPUs (AMD EPYC 9755, Intel Xeon).", "PBEsol points that relax a cluster, with the search for lower states, in the DFT code (124 atoms): 470 s on 16 vCPUs (Intel Xeon 6975P-C).", "rev-vdW-DF2 points that relax a cluster, with the search for lower states, in the DFT code (124 atoms): 785 s on 16 vCPUs (Intel Xeon)."]}